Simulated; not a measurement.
{"property": "how strain changes a point defect's energies", "host": "rock-salt MgO", "formula": "MgO", "defect": "N on a site of O paired with a vacancy of Mg", "symbol": "N_O–v_Mg", "method": "Plane-wave PAW DFT, in a supercell of 160 sites with one k-point away from Γ, Gaussian smearing of 0.01 eV and no symmetry, at 0 K and without vibrations, dispersion or spin–orbit coupling. Each charge starts from its own lowest site, structure and spin, which a search of many sites, rebonded shapes and random moves had found in r²SCAN and HSE06, without strain and with an older build. HSE06 relaxed the atoms to 0.005 eV/Å without strain, and to 0.01 at each strain of the series. DD-r²SCAN and r²SCAN each moved the atoms again, without strain. Each method has its own lattice and elastic constants, and its cutoff's middle is 510 eV in HSE06, 570 eV in DD-r²SCAN and 570 eV in r²SCAN. DD-r²SCAN is a dielectric-dependent global hybrid on r²SCAN, whose 33.3% of exact exchange is the inverse of r²SCAN's optical permittivity. G₀W₀ gives only the slope of the host's gap, on r²SCAN's orbitals and lattice and among 6×6×6 k-points. Each relaxed cell was searched for lower electronic states, with an open shell's net spin held. A strained one starts from the unstrained structure and magnetic order, so another form may come lower under strain. Dipoles come from the stress less the perfect supercell's, averaged over the defect's own symmetry. Charged formation energies have Kumagai and Oba's correction, with r²SCAN's static permittivity and its slope in the strain. Their dipoles take the band edge's own slope, in place of the program's estimated offset.", "known_error": "Against measurements, and as a share of their mean size, HSE06 missed the volumes of 12 dopants in Si, Ge, GaAs and diamond by 20% on average, the pressure shifts of 16 levels in Si, Ge, GaAs and InP by 19%, and the traceless dipoles of 6 defects in Si and diamond by 26%, with every clear sign right. Most of those levels' shifts are largely the band's own. No other host was checked, and so no oxide or nitride.", "definitions": "Strain and stress are positive in tension. The conventional cell's a lies along x and its b in the plane of x and y, and tensors are listed as xx, yy, zz, yz, xz and xy. The elastic dipole is minus the formation energy's slope in the strain, with the atoms' chemical potentials fixed. The relaxation volume is that energy's slope in the pressure, where 1 Å³ is 6.24 meV/GPa. It's the crystal's change of volume at a fixed number of sites. An atom's listed neighbours are only its nearest, and may leave out bonds that are over about a tenth longer. So these volumes and the series leave out the new site that a vacancy's atom may take elsewhere, which its formation volume and enthalpy would include. A charged defect's values depend on where its electrons go, and have the Fermi level tied to the valence band's top unless they name the conduction band. Where a strain splits either edge, dipoles and slopes take its mean, while the series takes the highest valence state and the lowest conduction one. Under biaxial strain the crystal is a film on the named plane with a free face, and under uniaxial stress a bar along the named direction with free sides, both by linear elasticity. Slopes are for the printed orientation under each equivalent plane or direction. The series takes at each sign the one that lowers the energy most, as if the defect could turn. Each charge is oriented and turned by itself, so the difference of two charges' printed slopes needn't be a level's.", "notes": ["By the search it can also take the charge -3, +3 and +5, at which it wasn't strained.", "All the methods share a supercell and k-point that needn't have the host's symmetry. Where an unpaired electron has nearly equal orbitals to choose from, that can pick one or turn the dipole."], "host_crystal": {"space_group": "Fm-3m", "a_b_c_Å": {"HSE06": [4.202, 4.202, 4.202], "DD-r²SCAN": [4.166, 4.166, 4.166], "r²SCAN": [4.204, 4.204, 4.204]}, "volume_per_atom_Å3": {"HSE06": 9.27, "DD-r²SCAN": 9.04, "r²SCAN": 9.29}, "bulk_modulus_GPa": {"HSE06": 167, "DD-r²SCAN": 181, "r²SCAN": 167}, "elastic_constants_in_HSE06_GPa": {"C11": 306, "C12": 97, "C44": 155}, "band_gap_eV": {"HSE06": 6.55, "DD-r²SCAN": 8.94, "r²SCAN": 5.69}, "gap_under_pressure_meV_per_GPa": {"HSE06": 64.5, "DD-r²SCAN": 64.7, "r²SCAN": 61.2, "G₀W₀": 73.0}, "dipole_to_add_per_unit_charge_for_the_conduction_band_in_HSE06_eV": [10.8, 10.8, 10.8, 0.0, 0.0, 0.0]}, "states": [{"charge": 1, "net_spin_μB": 2, "structure_in_HSE06": {"point_group_within_0.04_Å": "m", "in_words": "One N lies between the sites, with 1 O at 1.29 Å and 1 Mg at 2.16 Å. A site of Mg, which in the perfect crystal has 6 neighbours at a mean 2.10 Å, is empty, with 1 O at 1.68 Å and 4 O at 2.23 to 2.29 Å from its middle. A site of O, which in the perfect crystal has 6 neighbours at a mean 2.10 Å, is empty, with 5 Mg at 2.25 to 2.31 Å from its middle. The host's other largest moves are O by 0.48 Å. The largest moments, in μB, are 1.25 on N and 0.40 on O.", "nearest_atoms_Å": ["N -0.08 -0.40 0.00", "O -0.80 -1.47 0.00", "Mg 1.26 -2.10 0.00", "O -3.24 0.20 0.00", "O -0.99 2.43 0.00", "Mg 1.01 0.19 2.25", "Mg 1.01 0.19 -2.25", "Mg 1.01 2.47 0.00", "Mg 3.38 0.21 0.00", "O -1.00 0.19 -2.29", "O -1.00 0.19 2.29"]}, "Bader_charges_and_volumes_in_HSE06": "N -0.14 e and 12.9 Å³; the perfect host's Mg +1.74 e and 4.5 Å³; the perfect host's O -1.74 e and 14.1 Å³", "elastic_dipole_eV": {"HSE06": [6.3, 6.8, 11.6, 0.0, 0.0, -3.4], "DD-r²SCAN": [6.0, 6.7, 12.1, 0.0, 0.0, -3.4], "r²SCAN": [5.7, 6.3, 10.7, 0.0, 0.0, -3.4]}, "relaxation_volume_Å3": {"HSE06": 7.9, "DD-r²SCAN": 7.4, "r²SCAN": 7.3}, "relaxation_volume_with_the_Fermi_level_at_the_conduction_band_Å3": {"HSE06": 18.2, "DD-r²SCAN": 17.7, "r²SCAN": 17.1}, "slopes_of_the_formation_energy": {"meV_per_%_of_biaxial_strain": {"(0 0 1)": {"HSE06": -56, "DD-r²SCAN": -55, "r²SCAN": -54}, "(0 1 0)": {"HSE06": -135, "DD-r²SCAN": -141, "r²SCAN": -126}, "(1 0 0)": {"HSE06": -144, "DD-r²SCAN": -152, "r²SCAN": -135}}, "meV_per_%_of_strain_under_uniaxial_stress": {"[1 1 0]": {"HSE06": 9, "DD-r²SCAN": 10, "r²SCAN": 10}, "[1 -1 0]": {"HSE06": -63, "DD-r²SCAN": -62, "r²SCAN": -61}, "[1 0 -1], [1 0 1]": {"HSE06": -64, "DD-r²SCAN": -66, "r²SCAN": -60}, "[0 1 1], [0 1 -1]": {"HSE06": -69, "DD-r²SCAN": -71, "r²SCAN": -64}}}}, {"charge": -1, "net_spin_μB": 2, "structure_in_HSE06": {"point_group_within_0.04_Å": "mm2", "in_words": "One N has 5 Mg at 2.19 to 2.25 Å, and lies on a site of O, which in the perfect crystal has 6 neighbours at a mean 2.10 Å. A site of Mg, which in the perfect crystal has 6 neighbours at a mean 2.10 Å, is empty, with 1 N at 2.06 Å and 5 O at 2.23 to 2.25 Å from its middle. The largest moments, in μB, are 1.47 on N.", "nearest_atoms_Å": ["N 0.00 1.03 0.00", "Mg 2.19 1.01 0.04", "Mg 0.04 1.01 2.19", "Mg -0.04 1.01 -2.19", "Mg -2.19 1.01 -0.04", "O 0.00 -3.26 0.00", "Mg 0.00 3.28 0.00", "O -2.24 -1.02 -0.01", "O 0.01 -1.02 2.25", "O -0.01 -1.02 -2.25", "O 2.25 -1.02 0.01"]}, "Bader_charges_and_volumes_in_HSE06": "N -1.03 e and 15.5 Å³", "elastic_dipole_eV": {"HSE06": [6.5, 3.0, 6.5, 0.0, 3.5, 0.0], "DD-r²SCAN": [7.1, 3.0, 7.1, 0.0, 3.6, 0.0], "r²SCAN": [5.8, 2.4, 5.8, 0.0, 3.5, 0.0]}, "relaxation_volume_Å3": {"HSE06": 5.1, "DD-r²SCAN": 5.1, "r²SCAN": 4.5}, "relaxation_volume_with_the_Fermi_level_at_the_conduction_band_Å3": {"HSE06": -5.2, "DD-r²SCAN": -5.3, "r²SCAN": -5.3}, "slopes_of_the_formation_energy": {"meV_per_%_of_biaxial_strain": {"(0 0 1), (1 0 0)": {"HSE06": -53, "DD-r²SCAN": -59, "r²SCAN": -47}, "(0 1 0)": {"HSE06": -111, "DD-r²SCAN": -125, "r²SCAN": -101}}, "meV_per_%_of_strain_under_uniaxial_stress": {"[1 1 0], [1 -1 0], [0 1 1], [0 1 -1]": {"HSE06": -25, "DD-r²SCAN": -28, "r²SCAN": -22}, "[1 0 -1]": {"HSE06": -16, "DD-r²SCAN": -20, "r²SCAN": -11}, "[1 0 1]": {"HSE06": -90, "DD-r²SCAN": -97, "r²SCAN": -85}}}}, {"charge": -2, "net_spin_μB": 1, "structure_in_HSE06": {"point_group_within_0.04_Å": "4mm", "in_words": "One N has 5 Mg at 2.08 to 2.10 Å, and lies on a site of O, which in the perfect crystal has 6 neighbours at a mean 2.10 Å. A site of Mg, which in the perfect crystal has 6 neighbours at a mean 2.10 Å, is empty, with 1 N at 2.14 Å and 5 O at 2.24 to 2.25 Å from its middle. The largest moments, in μB, are 0.75 on N.", "nearest_atoms_Å": ["N 0.00 1.07 0.00", "Mg 2.08 0.97 0.00", "Mg 0.00 0.97 2.08", "Mg 0.00 0.97 -2.08", "Mg -2.08 0.97 0.00", "Mg 0.00 3.17 0.00", "O 0.00 -3.31 0.00", "O -2.25 -1.07 0.00", "O 0.00 -1.07 2.25", "O 0.00 -1.07 -2.25", "O 2.25 -1.07 0.00"]}, "Bader_charges_and_volumes_in_HSE06": "N -1.70 e and 16.4 Å³", "elastic_dipole_eV": {"HSE06": [8.4, 6.3, 8.4, 0.0, 0.0, 0.0], "DD-r²SCAN": [9.0, 6.5, 9.0, 0.0, 0.0, 0.0], "r²SCAN": [8.0, 5.7, 8.0, 0.0, 0.0, 0.0]}, "relaxation_volume_Å3": {"HSE06": 7.4, "DD-r²SCAN": 7.2, "r²SCAN": 6.9}, "relaxation_volume_with_the_Fermi_level_at_the_conduction_band_Å3": {"HSE06": -13.3, "DD-r²SCAN": -13.5, "r²SCAN": -12.7}, "slopes_of_the_formation_energy": {"meV_per_%_of_biaxial_strain": {"(0 0 1), (1 0 0)": {"HSE06": -93, "DD-r²SCAN": -101, "r²SCAN": -87}, "(0 1 0)": {"HSE06": -129, "DD-r²SCAN": -141, "r²SCAN": -125}}, "meV_per_%_of_strain_under_uniaxial_stress": {"[1 1 0], [1 -1 0], [0 1 1], [0 1 -1]": {"HSE06": -44, "DD-r²SCAN": -47, "r²SCAN": -42}, "[1 0 -1], [1 0 1]": {"HSE06": -61, "DD-r²SCAN": -66, "r²SCAN": -59}}}}], "levels": [{"transition": "(+1/-1)", "above_the_valence_band_eV": {"HSE06": 2.01, "DD-r²SCAN": 2.94, "r²SCAN": 1.09}, "growth_of_its_distance_from_the_valence_band_meV_per_GPa": {"HSE06": -9, "DD-r²SCAN": -7, "r²SCAN": -9}, "growth_of_its_distance_from_the_conduction_band_meV_per_GPa": {"HSE06": 73, "DD-r²SCAN": 72, "r²SCAN": 70}}, {"transition": "(-1/-2)", "above_the_valence_band_eV": {"HSE06": 2.23, "DD-r²SCAN": 3.39, "r²SCAN": 1.55}, "growth_of_its_distance_from_the_valence_band_meV_per_GPa": {"HSE06": 14, "DD-r²SCAN": 13, "r²SCAN": 15}, "growth_of_its_distance_from_the_conduction_band_meV_per_GPa": {"HSE06": 50, "DD-r²SCAN": 51, "r²SCAN": 46}}], "agreement_of_the_methods": "Each of the defect's volumes and slopes has 3 methods. Of the 26 that aren't close to zero, they agree on every sign, and their range is a median 11% of the largest size. They agree on the order of the charges' volumes.", "series_in_HSE06": {"hydrostatic_pressure": {"volume_change_%": [-1.5, 0.0, 1.5], "pressure_GPa": [2.59, 0.0, -2.42], "band_gap_eV": [6.718, 6.554, 6.395], "charge_+1": {"change_in_formation_energy_meV": [118, 0, -127], "the_same_at_the_conduction_band_meV": [282, 0, -286], "mean_distance_from_N_to_its_1_nearest_O_Å": [1.288, 1.286, 1.284], "mean_distance_from_an_empty_site_of_Mg_to_its_neighbours_less_any_that_has_left_its_site_Å": [2.13, 2.146, 2.162]}, "charge_-1": {"change_in_formation_energy_meV": [77, 0, -82], "mean_distance_from_N_to_its_5_nearest_Mg_Å": [2.189, 2.202, 2.215], "mean_distance_from_an_empty_site_of_Mg_to_its_neighbours_Å": [2.196, 2.213, 2.229]}, "charge_-2": {"change_in_formation_energy_meV": [111, 0, -115], "mean_distance_from_N_to_its_5_nearest_Mg_Å": [2.078, 2.088, 2.098], "mean_distance_from_an_empty_site_of_Mg_to_its_neighbours_Å": [2.214, 2.23, 2.245]}, "(+1/-1)_above_the_valence_band_eV": [1.987, 2.007, 2.029], "(-1/-2)_above_the_valence_band_eV": [2.268, 2.234, 2.201]}, "biaxial_strain_on_(0 0 1)_unless_another_is_named": {"strain_%": [-2.0, -1.0, 0.0, 1.0, 2.0], "stress_GPa": [-7.76, -3.63, 0.0, 3.2, 6.02], "volume_change_per_unit_strain": 1.36, "band_gap_eV": [6.792, 6.671, 6.554, 6.392, 6.232], "rise_of_the_valence_top_beyond_its_mean_slope_meV": [51, 29, 0, 15, 28], "charge_+1": {"plane": ["(0 0 1)", "(0 0 1)", null, "(1 0 0)", "(1 0 0)"], "change_in_formation_energy_meV": [121, 75, 0, -138, -295], "the_same_at_the_conduction_band_meV": [359, 191, 0, -300, -617], "mean_distance_from_N_to_its_1_nearest_O_Å": [1.288, 1.287, 1.286, 1.284, 1.283], "mean_distance_from_an_empty_site_of_Mg_to_its_neighbours_less_any_that_has_left_its_site_Å": [2.129, 2.138, 2.146, 2.164, 2.183]}, "charge_-1": {"plane": ["(0 0 1)", "(0 0 1)", null, "(0 1 0)", "(0 1 0)"], "change_in_formation_energy_meV": [21, 16, 0, -130, -268], "mean_distance_from_N_to_its_5_nearest_Mg_Å": [2.187, 2.194, 2.202, 2.22, 2.238], "mean_distance_from_an_empty_site_of_Mg_to_its_neighbours_Å": [2.183, 2.198, 2.213, 2.227, 2.241]}, "charge_-2": {"plane": ["(0 0 1)", "(0 0 1)", null, "(0 1 0)", "(0 1 0)"], "change_in_formation_energy_meV": [43, 25, 0, -161, -334], "mean_distance_from_N_to_its_5_nearest_Mg_Å": [2.072, 2.08, 2.088, 2.1, 2.112], "mean_distance_from_an_empty_site_of_Mg_to_its_neighbours_Å": [2.201, 2.216, 2.23, 2.244, 2.258]}, "(+1/-1)_above_the_valence_band_eV": [1.957, 1.978, 2.007, 2.011, 2.021], "(-1/-2)_above_the_valence_band_eV": [2.257, 2.243, 2.234, 2.203, 2.167]}, "uniaxial_stress_along_[1 1 0]_unless_another_is_named": {"strain_%": [-1.0, 0.0, 1.0], "stress_GPa": [-3.36, 0.0, 3.15], "volume_change_per_unit_strain": 0.65, "band_gap_eV": [6.59, 6.554, 6.438], "rise_of_the_valence_top_beyond_its_mean_slope_meV": [33, 0, 45], "charge_+1": {"direction": ["[1 1 0]", null, "[0 1 1]"], "change_in_formation_energy_meV": [18, 0, -29], "the_same_at_the_conduction_band_meV": [54, 0, -145], "mean_distance_from_N_to_its_1_nearest_O_Å": [1.285, 1.286, 1.285], "mean_distance_from_an_empty_site_of_Mg_to_its_neighbours_less_any_that_has_left_its_site_Å": [2.141, 2.146, 2.155]}, "charge_-1": {"direction": ["[1 0 -1]", null, "[1 0 1]"], "change_in_formation_energy_meV": [-22, 0, -137], "mean_distance_from_N_to_its_5_nearest_Mg_Å": [2.193, 2.202, 2.211], "mean_distance_from_an_empty_site_of_Mg_to_its_neighbours_Å": [2.206, 2.213, 2.22]}, "charge_-2": {"direction": ["[1 1 0]", null, "[1 0 -1]"], "change_in_formation_energy_meV": [-28, 0, -154], "mean_distance_from_N_to_its_5_nearest_Mg_Å": [2.084, 2.088, 2.094], "mean_distance_from_an_empty_site_of_Mg_to_its_neighbours_Å": [2.223, 2.23, 2.237]}, "(+1/-1)_above_the_valence_band_eV": [1.987, 2.007, 1.953], "(-1/-2)_above_the_valence_band_eV": [2.228, 2.234, 2.218]}}, "run_times": ["HSE06 relaxation and search for lower states of the perfect supercell, in the DFT code (160 atoms): 27 s on one H100.", "HSE06 relaxation and search for lower states, in the DFT code, 3 runs (159 atoms): 1,369 to 2,257 s each on 16 vCPUs (AMD EPYC 9755, Intel Xeon).", "HSE06 relaxations and searches for lower states under strain of the perfect supercell, in the DFT code, 2 runs (160 atoms): 40 to 42 s each on one H100.", "HSE06 relaxations and searches for lower states under strain of the perfect supercell, in the DFT code, 6 runs (160 atoms): 38 to 85 s each on one H200.", "HSE06 relaxations and searches for lower states under strain, in the DFT code, 3 runs (159 atoms): 5,437 to 10,538 s each on 16 vCPUs (AMD EPYC, Intel Xeon).", "DD-r²SCAN relaxation and search for lower states of the perfect supercell, in the DFT code (160 atoms): 33 s on one H200.", "DD-r²SCAN relaxation and search for lower states, in the DFT code, 3 runs (159 atoms): 876 to 1,739 s each on 16 vCPUs (AMD EPYC, Intel Xeon).", "r²SCAN relaxation and search for lower states of the perfect supercell, in the DFT code (160 atoms): 104 s on 8 vCPUs (AMD EPYC).", "r²SCAN relaxation and search for lower states, in the DFT code, 3 runs (159 atoms): 194 to 255 s each on 8 vCPUs (Intel Xeon)."]}